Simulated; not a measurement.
{"formula": "In2GeS4", "space_group": "Pnma", "property": "Seebeck coefficient against doping and temperature", "of": {"carriers": "holes"}, "method": {"name": "Boltzmann equation at a constant relaxation time, on r²SCAN's bands with spin–orbit coupling", "program": "The DFT code and BoltzTraP2 26.3.1", "known_error": "In our tests on 18 doped crystals with gaps under 1 eV in r²SCAN, it missed 76 measured coefficients by 24 μV/K in the median, and nine in ten by under 100. Our checks add no k-points between the lines that a note describes, so a value can occasionally be off by several times what they show, above all where many bands cross near an edge, as in a supercell."}, "notes": ["Each mass is that of one parabolic band with as many holes and the same conductivity or Seebeck coefficient. Those are of the holes alone, and count the undoped crystal's own among them.", "While one sign of carrier conducts, the coefficient depends on how the relaxation time changes with energy, and not on its length. The second set of values has scattering in proportion to the density of states, which in doped crystals missed measurements by more, nearly always falling short, and sometimes had the wrong sign.", "Doping only moves the Fermi level in the static crystal's bands, which is crude at 10²¹ per cm³. Phonon drag and polarons are left out, and whether the crystal can be so doped or so heated isn't calculated."], "caution": "Some of these results are doubtful; see the notes after them.", "structure": {"cell": {"a": 12.707, "b": 3.891, "c": 12.839}, "sites": [["In", "4c", 0.0711, 0.25, 0.0955], ["In", "4c", 0.1247, 0.25, 0.6371], ["Ge", "4c", 0.3189, 0.25, 0.8662], ["S", "4c", 0.0889, 0.25, 0.4478], ["S", "4c", 0.265, 0.25, 0.1877], ["S", "4c", 0.3803, 0.25, 0.4741], ["S", "4c", 0.4673, 0.25, 0.7421]], "relaxed_in": "r²SCAN", "starting_structure": "a guess, made by putting other elements into another crystal's structure, and relaxing or resizing it with learned potentials"}, "values": {"net_doping_per_cm3": [1e+18, 1e+19, 1e+20, 1e+21], "seebeck_coefficient_microvolt_per_K": {"300 K": [493, 299, 139, 34], "600 K": [607, 410, 223, 54], "900 K": [491, 456, 263, 70]}, "seebeck_coefficient_with_scattering_by_density_of_states_microvolt_per_K": {"300 K": [420, 226, 67, 68], "600 K": [540, 346, 174, 82], "900 K": [12, 414, 242, 79]}, "seebeck_coefficient_by_axis_microvolt_per_K": {"a": {"300 K": [476, 282, 110, -60], "600 K": [552, 355, 161, -44], "900 K": [51, 381, 192, 32]}, "b": {"300 K": [511, 318, 158, 38], "600 K": [630, 433, 244, 59], "900 K": [574, 473, 278, 73]}, "c": {"300 K": [456, 260, 85, -66], "600 K": [530, 332, 138, -63], "900 K": [308, 366, 170, null]}}, "conductivity_over_relaxation_time_1e18_per_ohm_m_s": {"300 K": [0.031, 0.31, 2.7, 19], "600 K": [0.025, 0.25, 2.4, 19], "900 K": [0.026, 0.22, 2.2, 18]}, "conductivity_over_relaxation_time_by_axis_1e18_per_ohm_m_s": {"a": {"300 K": [0.011, 0.11, 0.86, 1.2], "600 K": [0.0067, 0.066, 0.56, 1.1], "900 K": [0.0076, 0.044, 0.39, 1.2]}, "b": {"300 K": [0.059, 0.59, 5.7, 56], "600 K": [0.056, 0.56, 5.6, 56], "900 K": [0.061, 0.55, 5.5, 53]}, "c": {"300 K": [0.024, 0.23, 1.6, 1.3], "600 K": [0.012, 0.12, 0.93, 1.3], "900 K": [0.0094, 0.072, 0.6, 1.3]}}, "undoped_seebeck_coefficient_microvolt_per_K": {"600 K": -448, "900 K": -318}, "undoped_seebeck_coefficient_with_scattering_by_density_of_states_microvolt_per_K": {"600 K": -755, "900 K": -513}, "undoped_seebeck_coefficient_by_axis_microvolt_per_K": {"a": {"600 K": -750, "900 K": -564}, "b": {"600 K": -252, "900 K": -145}, "c": {"600 K": -540, "900 K": -452}}, "undoped_conductivity_over_relaxation_time_1e18_per_ohm_m_s": {"600 K": 0.00059, "900 K": 0.02}, "undoped_conductivity_over_relaxation_time_by_axis_1e18_per_ohm_m_s": {"a": {"600 K": 0.00049, "900 K": 0.017}, "b": {"600 K": 0.00092, "900 K": 0.032}, "c": {"600 K": 0.00035, "900 K": 0.011}}, "undoped_carriers_of_each_sign_per_cm3": {"600 K": 5200000000000000.0, "900 K": 2e+17}, "fermi_level_below_the_valence_band_top_eV": {"300 K": [-0.08, -0.02, 0.06, 0.25], "600 K": [-0.23, -0.11, 0.02, 0.26], "900 K": [-0.4, -0.22, -0.03, 0.26]}, "conductivity_mass_in_electron_masses": {"300 K": [0.9, 0.91, 1.0, 1.5], "600 K": [1.1, 1.1, 1.2, 1.5], "900 K": [1.3, 1.3, 1.3, 1.5]}, "seebeck_mass_in_electron_masses": {"300 K": [1.0, 1.0, 1.2, 1.1], "600 K": [1.2, 1.2, 1.3, 0.92], "900 K": [1.2, 1.2, 1.2, 0.8]}, "highest_power_factor_over_relaxation_time_1e10_W_per_m_K2_s": {"300 K": 5.6, "600 K": 14, "900 K": 19}, "doping_at_that_power_factor_per_cm3": {"300 K": 3e+20, "600 K": 3e+20, "900 K": 3e+20}, "seebeck_coefficient_at_that_power_factor_microvolt_per_K": {"300 K": 96, "600 K": 152, "900 K": 172}, "with_a_coefficient_of_at_least_100_microvolt_per_K": {"highest_power_factor_over_relaxation_time_1e10_W_per_m_K2_s": {"300 K": 5.6}, "doping_at_that_power_factor_per_cm3": {"300 K": 2e+20}, "seebeck_coefficient_at_that_power_factor_microvolt_per_K": {"300 K": 100}}, "gap_of_these_bands_eV": 0.91}, "ground_state": {"method": "r²SCAN", "program": "dft", "energy_above_hull_meV_per_atom": 43, "magnetic_order": "none"}, "notes_on_the_results": {"notes": ["The undoped crystal's own electrons and holes change the coefficient by 10 μV/K or more up to 10¹⁸ per cm³ at 900 K, and the second set's often at heavier doping and lower temperature too. Those values hang on the gap, and on giving electrons and holes the same relaxation time. r²SCAN usually makes a gap too narrow. HSE06 gives these bands a gap of 1.30 eV.", "The bands have a gap of 0.91 eV, against a gap of 0.91 eV without spin–orbit coupling.", "The sums count the calculated bands' states within 1.2 eV of the band edges, with BoltzTraP2's limit on the Fermi function's argument (fd._FD_XMAX) set to 60. For the second set, our script finds the mean squared velocity at each energy in bins of 0.005 meV, on up to eight randomly shifted k-meshes.", "BoltzTraP2 interpolated the bands from 318 k-points that symmetry leaves distinct, and misses further points near the edges by about 2 meV. The crystal's lattice planes lie up to 12.8 Å apart, so each k-point near a band edge was put on a line of 16 across the zone, at right angles to those planes. As a check, the sums were repeated with lines of half as many, and with a Fourier series that is smoother from one line to the next, each time with other random shifts. That changes the given tables of Seebeck coefficients and conductivities by 3% or less, with a coefficient's size taken as at least 86 μV/K and at most 500. Any that it changes by over 5%, or doesn't give, is null, as is an axis's coefficient wherever its conductivity is. So is any mass or power factor that rests on one, or itself changes by over 10%, or whose best doping isn't settled.", "The undoped values hang on the gap, and the coefficient above all on the assumption that electrons and holes have the same relaxation time. At 600 K they hold only for a perfect crystal, since a real one's defects can outnumber so few carriers. At 300 K so few carriers cross the gap that they aren't given.", "The values without an axis are for grains of all orientations side by side. It can conduct under 5% as well along a and along c as it does at best, so the coefficient there is of little use, and a few carriers of the other sign can set it.", "The highest power factor is sought among the dopings of 10¹⁷ to 10²¹ per cm³ that give the coefficient the carriers' own sign, and leave the Fermi level within 0.5 eV of the gap. At 300 K its coefficient is under 100 μV/K in size, so the carriers' own conduction of heat would leave a poor thermoelectric.", "The remaining notes are on the crystal's structure and ground state.", "At its size, the gap in r²SCAN is typically 20 to 40% too narrow, by our tests, and can be under half the real one."]}, "run_times": {"this_property": ["r²SCAN+SOC single point with band energies, 3 runs (28 atoms, 32 k-points): from 60 s (bands at 20 k-points) to 2.8 min (bands at 59 k-points) on 16 vCPUs (Intel Xeon), summing to 5.5 min.", "r²SCAN+SOC single point with band energies, 2 runs (28 atoms, 32 k-points): 4.2 min (bands at 112 k-points) and 4.4 min (bands at 111 k-points) on 16 vCPUs (Intel Xeon).", "BoltzTraP2, band interpolation and Boltzmann transport, 3 runs (28 atoms, 15 bands): from 7 s (169 irreducible k-points) to 9 s (318 irreducible k-points) on 4 vCPUs (Intel Xeon), summing to 25 s.", "Together these used 3.8 vCPU-hours."]}}